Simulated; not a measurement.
{"series": "Wet etching by H₂O₂ with HF, as an oxidant, with 3 further water molecules: Ge–SiH₃, with H or SiH₃ on the centre", "what_changes": "the number of SiH₃ groups on the centre", "about": "These values are gathered from the members' own records, and the series may have further members that aren't given here. A pair of members is compared in the methods that have both. The methods disagree on it if two put it in opposite orders, each by more than any stated margin, and it's otherwise too close to tell if one is within that margin. Signs are counted likewise. A percentage is null where the mean size is within the margin. Agreement between methods doesn't show that they're right.", "quantities": [{"quantity": "the free-energy barrier at 25 °C, in kJ/mol, as the largest rise from the separate reactants, their complex or an intermediate", "methods_and_checks": ["Each cluster is a free molecule, whose name gives the bond that breaks after a dash, or as atoms 1 and 2 of its SMILES, and one step's rate isn't a film's etch rate. The functionals' values are def2-TZVPD single points by PySCF 2.15.1, in SMD water unless another continuum is named, on B3LYP-D4's structures, which a learned potential proposed, and with B3LYP-D4's vibrations. Any CCSD(T) is Psi4 1.11's DLPNO, with MP2's correction to the basis limit and ωB97M-V's solvation. The separate reactants are the cluster alone, and the etchant with its waters, each at 1 mol/L but for water, which is pure. Every method's barrier is along the path whose top is the lowest found by ωB97M-V, though it may start from a minimum beside that path, and every method's highest free energy is on that same path, which needn't be the lowest by the other methods. These calculations missed their check against measurements. ωB97M-V's barriers are 13 kJ/mol (17%) off on average for molecules in water, and order 49 of 53 clearly different pairs rightly, but its differences are about as far off as the measured ones are large. Against films' etch rates it's 27 kJ/mol (30%) off for Si, Ge and their compounds, and 44 (54%) too low for metals' oxides. It orders only 24 of 35 clear pairs of films rightly, and wrongly makes nitride faster than silica in dilute HF, and Ge slower than Si in H₂O₂.", "In our oxidations by peroxides, ωB97M-V is on average 14 kJ/mol (about 12% of the barrier) above CCSD(T) at 100 highest saddles whose O–O is over 1.7 Å, by up to 49, but on average level with it at 292 shorter ones. So a barrier with a long O–O is probably too high, and its choice between two mechanisms with unlike O–O lengths is unreliable.", "The products' complex is the lowest oxidised form that was found, which may lie further steps beyond the last saddle.", "The etchant's parts start together, and the cost of bringing them together from a dilute bath is left out."], "members": [{"member": "GeH₃–SiH₃", "note": "Oxidation in several steps. Its zero leaves out the coming together of HF and H₂O₂ from a dilute bath, whose free energy is +10 kJ/mol by ωB97M-V at 1 mol/L, from three waters round each.", "ωB97M-V": 128.4, "PBE0-D3(BJ)": 113.6, "LC-ωPBE-D3(BJ)": 145.0, "ωB97M-V in C-PCM": 138.4}, {"member": "GeH₂(SiH₃)–SiH₃", "note": "Oxidation in one step. Its zero leaves out the coming together of HF and H₂O₂ from a dilute bath, whose free energy is +10 kJ/mol by ωB97M-V at 1 mol/L, from three waters round each.", "ωB97M-V": 118.4, "PBE0-D3(BJ)": 110.1, "r²SCAN-D4": 86.3, "LC-ωPBE-D3(BJ)": 134.4, "ωB97M-V in C-PCM": 127.5}, {"member": "GeH(SiH₃)₂–SiH₃", "note": "Oxidation in several steps. Its zero leaves out the coming together of HF and H₂O₂ from a dilute bath, whose free energy is +10 kJ/mol by ωB97M-V at 1 mol/L, from three waters round each.", "ωB97M-V": 126.3, "PBE0-D3(BJ)": 113.3, "LC-ωPBE-D3(BJ)": 143.7, "ωB97M-V in C-PCM": 135.8}, {"member": "Ge(SiH₃)₃–SiH₃", "note": "Oxidation in several steps. Its zero leaves out the coming together of HF and H₂O₂ from a dilute bath, whose free energy is +10 kJ/mol by ωB97M-V at 1 mol/L, from three waters round each.", "ωB97M-V": 118.5, "PBE0-D3(BJ)": 105.9, "LC-ωPBE-D3(BJ)": 135.2, "ωB97M-V in C-PCM": 131.6}]}, {"quantity": "the path's highest free energy above the separate reactants at 25 °C, in kJ/mol", "methods_and_checks": ["Each cluster is a free molecule, whose name gives the bond that breaks after a dash, or as atoms 1 and 2 of its SMILES, and one step's rate isn't a film's etch rate. The functionals' values are def2-TZVPD single points by PySCF 2.15.1, in SMD water unless another continuum is named, on B3LYP-D4's structures, which a learned potential proposed, and with B3LYP-D4's vibrations. Any CCSD(T) is Psi4 1.11's DLPNO, with MP2's correction to the basis limit and ωB97M-V's solvation. The separate reactants are the cluster alone, and the etchant with its waters, each at 1 mol/L but for water, which is pure. Every method's barrier is along the path whose top is the lowest found by ωB97M-V, though it may start from a minimum beside that path, and every method's highest free energy is on that same path, which needn't be the lowest by the other methods. These calculations missed their check against measurements. ωB97M-V's barriers are 13 kJ/mol (17%) off on average for molecules in water, and order 49 of 53 clearly different pairs rightly, but its differences are about as far off as the measured ones are large. Against films' etch rates it's 27 kJ/mol (30%) off for Si, Ge and their compounds, and 44 (54%) too low for metals' oxides. It orders only 24 of 35 clear pairs of films rightly, and wrongly makes nitride faster than silica in dilute HF, and Ge slower than Si in H₂O₂.", "In our oxidations by peroxides, ωB97M-V is on average 14 kJ/mol (about 12% of the barrier) above CCSD(T) at 100 highest saddles whose O–O is over 1.7 Å, by up to 49, but on average level with it at 292 shorter ones. So a barrier with a long O–O is probably too high, and its choice between two mechanisms with unlike O–O lengths is unreliable.", "The products' complex is the lowest oxidised form that was found, which may lie further steps beyond the last saddle.", "The etchant's parts start together, and the cost of bringing them together from a dilute bath is left out."], "members": [{"member": "GeH₃–SiH₃", "ωB97M-V": 128.4, "PBE0-D3(BJ)": 113.6, "LC-ωPBE-D3(BJ)": 145.0, "ωB97M-V in C-PCM": 138.4}, {"member": "GeH₂(SiH₃)–SiH₃", "ωB97M-V": 118.4, "PBE0-D3(BJ)": 110.1, "r²SCAN-D4": 86.3, "LC-ωPBE-D3(BJ)": 134.4, "ωB97M-V in C-PCM": 127.5}, {"member": "GeH(SiH₃)₂–SiH₃", "ωB97M-V": 126.3, "PBE0-D3(BJ)": 113.3, "LC-ωPBE-D3(BJ)": 143.7, "ωB97M-V in C-PCM": 135.8}, {"member": "Ge(SiH₃)₃–SiH₃", "ωB97M-V": 118.5, "PBE0-D3(BJ)": 105.9, "LC-ωPBE-D3(BJ)": 135.2, "ωB97M-V in C-PCM": 131.6}]}]}